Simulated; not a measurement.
{"material": "Fm-3m HfN(100) on Fm-3m CaF₂(111)", "family": "metals on semiconductors and insulators", "design": {"substrate": "CaF2", "film": "HfN", "fit": 1}, "method": "One abrupt interface between two stoichiometric slabs in vacuum, at 0 K, with the film strained to the substrate. Indices are on the axes of each space group's standard setting. Each crystal was relaxed beforehand in r²SCAN+rVV10 in VASP. The learned potential PET-MAD ranked its faces and endings, and with D3 chose the arrangement, and but for magnetic metals and some other magnets set the film's thinning and inner displacements and each slab's far face, which DFT holds as they are. r²SCAN+rVV10 in our DFT code (PAW, 480 eV, dipole correction) relaxed up to 6 Å on each side of the interface, and the same atoms of each slab alone, for up to three pairs of endings. The values are those of the pair with the highest work of separation less the cost of its two cuts, which is the potential's less what the bare slabs gain in DFT. Band edges are those of the unstrained bulk crystals in HSE06, plus any spin–orbit shift from r²SCAN in VASP, lined up by the atoms' potentials in each slab's middle, and followed to the interface along any field there.", "check_against_measurements": {"summary": "The barriers were compared with published measurements on 249 pairs, whatever face was measured and with a pair's two barriers related by its measured gap, and were 0.45 eV off for electrons and 0.53 for holes (root mean square), with the largest misses on wide gaps. Their differences between two substrates under one metal beat predicting none, though for electrons only narrowly without the gaps of over 5 eV, but those between two metals on one substrate didn't: they were 0.44 eV off against 0.38, though 70% of those measured at 0.2 eV or more had the right sign. The works were compared with those of 62 pairs, mostly from liquid drops on ceramics or glass and then raised by 28% (the median by which the solid metals' calculated surface energies exceed their liquids' measured surface tensions), and were 0.76 J/m² too high on average, most of all on nitrides, SiC and diamond, and their differences were worse than predicting none (1.04 against 0.54 J/m²). The dipole is unchecked. Where two metals' barriers were calculated to differ by 0.65 eV or more, the measured difference was typically a third of that, so a ranking of metals is the calculation's, and may not hold in real contacts. The 25 electron barriers that were calculated at 0.6 eV or less, with 1.5 eV or more for holes, were 0.5 eV too low on average. About a fifth of the library was added after this comparison: most of its magnets, ordered alloys and semimetals, every crystal of over 24 atoms, and those with Pr, Nd or a noble gas. Eleven electron barriers with those metals, seven of them Cr's, were then 0.77 eV off, or 0.43 without Cr on BN, which was 2.2 eV too low. Three more were stopped unfinished.", "properties": {"electron barrier": {"bar": "missed, with an error in a change of substrate of 0.63 eV, against a bar of 0.40 and 1.31 for predicting no change", "least_change_taken_as_resolved": "0.65 eV"}, "hole barrier": {"bar": "missed, with an error in a change of substrate of 0.80 eV, against a bar of 0.40 and 1.71 for predicting no change", "least_change_taken_as_resolved": "0.8 eV"}}, "failed": {"a barrier's change between two metals on one substrate": "an error of 0.44 eV, against a bar of 0.40 and 0.38 for predicting no change", "work of separation": "an error in a change of 1.04 J/m², against a bar of 0.45 and 0.54 for predicting no change"}}, "known_limit": "Against measurements of liquid metals on crystals with a gap, this method's works of separation did worse than predicting no change. They are those of ideal, clean faces, and can be many times the measured ones, above all on diamond, SiC and nitrides. Our DFT code often warns that a k-mesh, which is shifted off Γ, lacks the crystal's symmetry. For 107 bulk crystals with that warning, the HSE06 gaps were within 0.1 eV of VASP's. Its effect on the slabs is untested.", "warnings": ["Nothing tests how far the two crystals would react in time, or whether this interface could be grown. Other faces, endings or oxygen contents can give very different values."], "substrate": {"formula": "CaF2", "space_group": "Fm-3m", "lattice_lengths_A": [5.427, 5.427, 5.427], "face": "(111)", "cells_in_the_ending": 1, "outer_planes_before_relaxing": "F, Ca at 0.8 Å, F at 1.6 Å", "on_the_relaxed_bare_face": "each element's outermost atom lies at a depth of 0.0 Å for F and 0.8 Å for Ca", "hse06_gap_eV": 9.49, "r2scan_rvv10_gap_without_spin_orbit_coupling_eV": 7.94, "spin_orbit_coupling_included": false, "bare_ionisation_energy_eV": 9.65, "bare_electron_affinity_eV": 0.16}, "film": {"formula": "HfN", "space_group": "Fm-3m", "lattice_lengths_A": [4.514, 4.514, 4.514], "face": "(100)", "cells_in_the_ending": 1, "outer_planes_before_relaxing": "HfN, HfN at 2.3 Å", "on_the_relaxed_bare_face": "each element's outermost atom lies at a depth of 0.0 Å for N and 0.2 Å for Hf", "note": "The lattice lengths are the unstrained crystal's, and the bare levels the strained film's.", "bare_work_function_eV": 2.24}, "fit": "6 cells of HfN(100) on 5 of CaF₂(111), with [01-1] along [1-21], in 63.8 Å² and 162 atoms; the film is strained by +4.1% and +0.2% in the plane and −0.5% along its normal", "values": {"electron_barrier_eV": 1.31, "hole_barrier_eV": 8.18, "work_of_separation_J_per_m2": 0.97, "shortest_distance_across_A": 2.28, "interface_dipole_eV": 0.77}, "standard_errors": {}, "definitions": {"electron_barrier_eV": "The substrate's conduction edge less the Fermi level.", "hole_barrier_eV": "The Fermi level less the substrate's valence edge.", "work_of_separation_J_per_m2": "The energy to part the interface into two relaxed slabs, with the film still strained.", "shortest_distance_across_A": "The shortest distance between an atom of the substrate and one of the film.", "interface_dipole_eV": "How far joining raises the film's levels against the substrate's, from where a common vacuum level puts them."}, "search": ["the learned potential PET-MAD, with D3's dispersion, relaxed 32 placings, and has a work of separation of 1.40 J/m² for this one", "CaF₂ ends, before relaxing and in one cell of its face, in F, Ca at 0.8 Å, F at 1.6 Å", "HfN ends, before relaxing and in one cell of its face, in HfN, HfN at 2.3 Å"], "other_endings": [], "bonding": "shortest distance across 2.28 Å (Hf–F, the film's atom first); contacts within 1.17 times their covalent radii and 0.7 Å of both atoms' shortest: Hf–F 7.8 per nm² at 2.28–2.36 Å, N–Ca 3.1 per nm² at 2.77–2.78 Å, Hf–Ca 1.6 per nm² at 3.45 Å", "structure": {"cell_A": [[0.0, 6.647, 0.0], [-9.593, -3.323, 0.0], [0.0, 0.0, 44.8]], "symbols": "F Ca F F Ca F F Ca F F Ca F F Ca F F Ca F F Ca F F Ca F F Ca F F Ca F F Ca F F Ca F F Ca F F Ca F F Ca F F Ca F F Ca F F Ca F F Ca F F Ca F F Ca F F Ca F F Ca F F Ca F F Ca F F Ca F F Ca F F Ca F F Ca F F Ca F Hf N Hf N Hf N Hf N Hf N Hf N Hf N Hf N Hf N Hf N Hf N Hf N Hf N Hf N Hf N Hf N Hf N Hf N Hf N Hf N Hf N Hf N Hf N Hf N Hf N Hf N Hf N Hf N Hf N Hf N Hf N Hf N Hf N Hf N Hf N Hf N", "substrate_atoms": 90, "positions_from_the_learned_potential_A": [[-7.67, 0.0, 6.94], [-5.75, 1.11, 7.75], [-7.67, 2.22, 8.54], [-5.76, 1.11, 10.08], [-7.68, 2.21, 10.87], [-7.67, -0.0, 11.66], [-7.67, 2.22, 13.23], [-7.67, 0.0, 14.01], [-5.76, 1.11, 14.79], [-7.67, 0.0, 16.36], [-5.76, 1.11, 17.14], [-7.67, 2.22, 17.93], [-5.79, 1.09, 19.58], [-7.68, 2.22, 20.23], [-7.79, -0.01, 21.23], [-7.67, 2.28, 22.74], [-7.67, -0.02, 23.5], [-5.93, 1.2, 24.38], [-3.83, 0.0, 6.94], [-1.92, 1.11, 7.75], [-3.83, 2.22, 8.54], [-1.92, 1.11, 10.08], [-3.84, 2.21, 10.87], [-3.84, -0.0, 11.66], [-3.84, 2.22, 13.23], [-3.84, 0.0, 14.01], [-1.92, 1.11, 14.79], [-3.84, 0.0, 16.36], [-1.92, 1.11, 17.14], [-3.84, 2.22, 17.93], [-1.91, 1.12, 19.56], [-3.83, 2.21, 20.22], [-3.82, -0.0, 21.08], [-3.86, 2.24, 22.59], [-3.93, -0.01, 23.33], [-2.59, 1.29, 24.52], [-5.75, 3.33, 6.94], [-3.84, 4.43, 7.75], [-5.75, -1.11, 8.54], [-3.84, 4.43, 10.08], [-5.76, -1.11, 10.87], [-5.76, 3.32, 11.66], [-5.76, -1.11, 13.23], [-5.76, 3.32, 14.01], [-3.84, 4.43, 14.79], [-5.76, 3.32, 16.36], [-3.84, 4.43, 17.14], [-5.76, -1.11, 17.93], [-3.8, 4.41, 19.58], [-5.76, -1.12, 20.22], [-5.78, 3.32, 21.08], [-5.73, -1.08, 22.59], [-5.67, 3.31, 23.33], [-3.65, 4.53, 24.38], [-9.59, -3.32, 6.94], [-7.67, -2.22, 7.75], [-9.59, -1.11, 8.54], [-7.67, -2.22, 10.08], [-0.0, 2.21, 10.87], [-9.59, 3.32, 11.66], [-9.59, -1.11, 13.23], [0.0, 0.0, 14.01], [-7.67, -2.22, 14.79], [0.0, 0.0, 16.36], [-7.67, -2.22, 17.14], [-9.59, -1.11, 17.93], [-7.69, -2.2, 19.56], [-9.59, -1.1, 20.2], [-9.59, -3.28, 21.15], [-9.59, -1.24, 23.15], [-9.59, 3.21, 23.39], [-7.01, -2.03, 24.52], [-1.91, 3.33, 6.94], [-9.59, 1.11, 7.75], [-1.91, 5.54, 8.54], [-9.59, 1.11, 10.08], [-1.92, 5.54, 10.87], [-1.92, 3.32, 11.66], [-1.92, 5.54, 13.23], [-1.92, 3.32, 14.01], [-9.59, 1.11, 14.79], [-1.92, 3.32, 16.36], [0.0, 4.43, 17.14], [-1.92, 5.54, 17.93], [-9.59, 1.13, 19.56], [-1.91, 5.54, 20.24], [-1.8, 3.31, 21.23], [-1.92, 5.61, 22.74], [-1.92, 3.3, 23.5], [-9.59, 1.17, 24.37], [-1.59, -0.33, 37.68], [-9.59, 1.33, 37.86], [-9.59, 1.33, 35.54], [-1.6, -0.33, 35.56], [-1.6, -0.33, 33.3], [-0.0, 4.66, 33.3], [-0.0, 4.65, 31.05], [-1.6, -0.33, 31.08], [-1.61, -0.35, 28.83], [-9.59, 1.33, 28.79], [-9.59, 1.33, 26.63], [-1.57, -0.34, 26.54], [-1.59, 2.99, 37.68], [-9.59, -1.99, 37.86], [-9.59, -1.99, 35.54], [-1.6, 2.99, 35.56], [-1.6, 2.99, 33.3], [-0.0, 1.33, 33.3], [-9.59, -1.99, 31.05], [-1.6, 2.99, 31.08], [-1.61, 3.01, 28.82], [-0.0, 1.33, 28.83], [-9.59, -1.98, 26.76], [-1.59, 3.01, 26.51], [-4.79, -0.33, 37.68], [-3.19, 4.66, 37.86], [-3.2, 4.66, 35.54], [-4.79, -0.33, 35.56], [-4.8, -0.33, 33.3], [-3.2, 4.66, 33.3], [-3.2, 4.65, 31.05], [-4.8, -0.33, 31.08], [-4.8, -0.34, 28.82], [-3.21, 4.65, 28.78], [-3.25, 4.65, 26.62], [-4.78, -0.33, 26.52], [-4.79, 2.99, 37.68], [-3.19, 1.33, 37.86], [-3.2, 1.33, 35.54], [-4.79, 2.99, 35.56], [-4.8, 2.99, 33.3], [-3.2, 1.33, 33.3], [-3.2, 1.33, 31.05], [-4.8, 2.99, 31.08], [-4.8, 2.99, 28.82], [-3.19, 1.33, 28.8], [-3.14, 1.33, 26.63], [-4.81, 2.99, 26.52], [-7.99, -0.33, 37.68], [-6.39, -1.99, 37.86], [-6.39, -1.99, 35.54], [-7.99, -0.33, 35.56], [-7.99, -0.33, 33.3], [-6.4, -1.99, 33.3], [-6.4, -1.99, 31.05], [-7.99, -0.33, 31.08], [-7.98, -0.32, 28.82], [-6.4, -2.0, 28.8], [-6.46, -2.0, 26.63], [-8.0, -0.31, 26.51], [-7.99, 2.99, 37.68], [-6.39, 1.33, 37.86], [-6.39, 1.33, 35.54], [-7.99, 2.99, 35.56], [-7.99, 2.99, 33.3], [-6.4, 1.33, 33.3], [-6.39, 1.33, 31.05], [-7.99, 2.99, 31.08], [-7.99, 2.98, 28.83], [-6.38, 1.33, 28.78], [-6.34, 1.32, 26.62], [-8.02, 2.98, 26.54]], "relaxed_positions_A": [[-7.67, 0.0, 6.94], [-5.75, 1.11, 7.75], [-7.67, 2.22, 8.54], [-5.76, 1.11, 10.08], [-7.68, 2.21, 10.87], [-7.67, -0.0, 11.66], [-7.67, 2.22, 13.23], [-7.67, 0.0, 14.01], [-5.76, 1.11, 14.79], [-7.67, 0.0, 16.36], [-5.76, 1.11, 17.14], [-7.67, 2.22, 17.93], [-5.77, 1.1, 19.5], [-7.68, 2.22, 20.29], [-7.72, -0.0, 21.12], [-7.69, 2.28, 22.62], [-7.71, -0.03, 23.49], [-5.91, 1.17, 24.16], [-3.83, 0.0, 6.94], [-1.92, 1.11, 7.75], [-3.83, 2.22, 8.54], [-1.92, 1.11, 10.08], [-3.84, 2.21, 10.87], [-3.84, -0.0, 11.66], [-3.84, 2.22, 13.23], [-3.84, 0.0, 14.01], [-1.92, 1.11, 14.79], [-3.84, 0.0, 16.36], [-1.92, 1.11, 17.14], [-3.84, 2.22, 17.93], [-1.91, 1.12, 19.49], [-3.82, 2.22, 20.26], [-3.84, 0.0, 21.03], [-3.86, 2.22, 22.55], [-3.94, -0.02, 23.36], [-2.31, 1.18, 24.23], [-5.75, 3.33, 6.94], [-3.84, 4.43, 7.75], [-5.75, -1.11, 8.54], [-3.84, 4.43, 10.08], [-5.76, -1.11, 10.87], [-5.76, 3.32, 11.66], [-5.76, -1.11, 13.23], [-5.76, 3.32, 14.01], [-3.84, 4.43, 14.79], [-5.76, 3.32, 16.36], [-3.84, 4.43, 17.14], [-5.76, -1.11, 17.93], [-3.82, 4.43, 19.5], [-5.77, -1.11, 20.26], [-5.76, 3.32, 21.03], [-5.73, -1.1, 22.55], [-5.65, 3.3, 23.36], [-3.68, 4.5, 24.16], [-9.59, -3.32, 6.94], [-7.67, -2.22, 7.75], [-9.59, -1.11, 8.54], [-7.67, -2.22, 10.08], [-0.0, 2.21, 10.87], [-9.59, 3.32, 11.66], [-9.59, -1.11, 13.23], [0.0, 0.0, 14.01], [-7.67, -2.22, 14.79], [0.0, 0.0, 16.36], [-7.67, -2.22, 17.14], [-9.59, -1.11, 17.93], [-7.68, -2.21, 19.49], [-9.59, -1.1, 20.28], [-9.59, -3.3, 21.06], [-9.59, -1.19, 22.75], [-9.59, 3.28, 23.4], [-7.28, -2.13, 24.23], [-1.91, 3.33, 6.94], [-9.59, 1.11, 7.75], [-1.91, 5.54, 8.54], [-9.59, 1.11, 10.08], [-1.92, 5.54, 10.87], [-1.92, 3.32, 11.66], [-1.92, 5.54, 13.23], [-1.92, 3.32, 14.01], [-9.59, 1.11, 14.79], [-1.92, 3.32, 16.36], [0.0, 4.43, 17.14], [-1.92, 5.54, 17.93], [-9.59, 1.11, 19.5], [-1.91, 5.54, 20.29], [-1.88, 3.32, 21.12], [-1.9, 5.6, 22.62], [-1.88, 3.29, 23.5], [-9.59, 1.16, 24.17], [-1.59, -0.34, 37.43], [-9.59, 1.32, 37.61], [-9.59, 1.32, 35.29], [-1.59, -0.34, 35.32], [-1.6, -0.34, 33.05], [0.0, 4.64, 33.05], [0.0, 4.64, 30.8], [-1.6, -0.34, 30.87], [-1.62, -0.35, 28.62], [-9.59, 1.34, 28.58], [-9.59, 1.32, 26.44], [-1.57, -0.38, 26.34], [-1.59, 2.98, 37.43], [-9.59, -2.01, 37.61], [-9.59, -2.01, 35.29], [-1.59, 2.98, 35.32], [-1.6, 2.98, 33.05], [0.0, 1.32, 33.05], [-9.59, -2.0, 30.8], [-1.6, 2.97, 30.86], [-1.61, 3.0, 28.61], [0.0, 1.31, 28.61], [-9.59, -1.97, 26.55], [-1.61, 3.03, 26.24], [-4.79, -0.34, 37.43], [-3.19, 4.64, 37.61], [-3.19, 4.64, 35.29], [-4.79, -0.34, 35.32], [-4.8, -0.34, 33.05], [-3.2, 4.64, 33.05], [-3.19, 4.64, 30.79], [-4.8, -0.34, 30.85], [-4.8, -0.34, 28.59], [-3.21, 4.65, 28.57], [-3.25, 4.64, 26.43], [-4.76, -0.34, 26.28], [-4.79, 2.98, 37.43], [-3.19, 1.32, 37.61], [-3.19, 1.32, 35.29], [-4.79, 2.98, 35.32], [-4.8, 2.98, 33.05], [-3.2, 1.32, 33.05], [-3.2, 1.32, 30.79], [-4.8, 2.98, 30.85], [-4.79, 2.98, 28.59], [-3.2, 1.32, 28.58], [-3.1, 1.32, 26.45], [-4.83, 2.99, 26.27], [-7.99, -0.34, 37.43], [-6.39, -2.01, 37.61], [-6.39, -2.01, 35.29], [-7.99, -0.34, 35.32], [-7.99, -0.34, 33.05], [-6.4, -2.01, 33.05], [-6.39, -2.0, 30.79], [-7.99, -0.35, 30.86], [-7.98, -0.33, 28.61], [-6.39, -2.01, 28.58], [-6.49, -2.0, 26.45], [-7.99, -0.29, 26.24], [-7.99, 2.98, 37.43], [-6.39, 1.32, 37.61], [-6.39, 1.32, 35.29], [-7.99, 2.98, 35.32], [-7.99, 2.98, 33.05], [-6.4, 1.32, 33.05], [-6.41, 1.32, 30.79], [-7.99, 2.99, 30.87], [-7.98, 2.97, 28.62], [-6.38, 1.33, 28.57], [-6.35, 1.32, 26.43], [-8.02, 2.95, 26.34]], "largest_force_eV_per_A": 0.053}, "run_times": ["structure search with the learned potential PET-MAD and D3 (162 atoms): 190 s on 16 vCPUs (Intel Xeon).", "r²SCAN+rVV10 potentials and edges of a bulk crystal in our DFT code (3 atoms): 9 s on 16 vCPUs (Intel Xeon).", "HSE06 band edges of a bulk crystal in our DFT code (3 atoms): 5 s on 16 vCPUs (Intel Xeon).", "r²SCAN+rVV10 relaxation of a slab in our DFT code, 3 runs (72 to 162 atoms): 140 to 1,297 s each on 16 vCPUs (AMD EPYC, Intel Xeon).", "r²SCAN+rVV10 single point of a slab in our DFT code (162 atoms): 236 s on 60 vCPUs (Intel Xeon).", "r²SCAN+rVV10 single point of a slab in our DFT code, 2 runs (72 to 90 atoms): 128 to 182 s each on 16 vCPUs (AMD EPYC, Intel Xeon)."]}